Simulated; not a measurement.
{"film": "amorphous In–Zn oxide (In:Zn = 2:1)", "defect": "one F in place of an O", "series": "F atoms in place of O in amorphous In–Zn oxide (In:Zn = 2:1), from site to site", "method": "Plane-wave PAW DFT in our DFT code, at the one k-point (¼, ¼, ¼) and at the film's own fixed lattice. r²SCAN found the structures, with the middle of a smooth cutoff at 330 eV in the searches and then at 540 eV. HSE06, DD-PBE0 and HISS are single points at those structures, at 510 eV. DD-PBE0 has 1/ε∞ = 0.246 of exact exchange, by the film's calculated ε∞, and HISS is a double range-separated hybrid. An even number of electrons was relaxed without spin, and then tested for a lower magnetic state in r²SCAN, but not in the hybrids. \"HSE06, relaxed\" is no single point, but has each structure converged again in HSE06. At each charge DFT relaxed starting structures about the site. Where a first round of those gave a form of the wanted sort, with an even number of electrons, a learned potential proposed more. The lowest form of that sort was taken, which needn't be the lowest in the cell. Where hops were searched, it then settled, step by step, into any lower minimum that it reaches with its charge kept, either over less than 0.2 eV or, if that minimum is no hop away, by a way no higher than its lowest hop. The film wasn't annealed about it. At +1 it's the ion F⁻ at the chosen O's site, or within 2.5 Å of it. At −1, r²SCAN searched for a form that traps two further electrons on metals, of which one lies within 4.2 Å of that site or of the ion. Where there is none, or the level (+1/−1) lies over the conduction edge, it's a shallow donor as far as this search shows, and any such trap is at most metastable. Its starts had the ion at or beside its site, so that form and level are for an ion that has had no time to diffuse away. Parting into a neutral vacancy and a distant ion is often lower, and is estimated apart, where both were calculated. That adds the vacancy's formation energy to that of the added ion that is its cell's lowest in r²SCAN, with no interaction or barrier. Charge 0 wasn't searched, since all three traps of one electron that we tested gave it to the band in a larger cell. A hop moves the defect by over 1.5 Å, or changes which anions are bonded to each other. It keeps its charge all the way, and in r²SCAN has a barrier back of at least 0.15 eV. Ways on which the charge leaves for a band weren't aimed at, and don't count. A move of under 2.5 Å counts only if the ion both loses a metal and gains one. Changing places with an O was hardly searched. A hop may only cross the void that it's in, and leaving that can take several times as much, so the lowest doesn't show how mobile it is. Its hops were aimed at places between the film's atoms. Most leave its own site vacant, though an O may move in. Those by way of a second vacancy, which may be far lower, weren't searched. A hop's barrier is r²SCAN's highest saddle over the start, with no zero-point energy or correction for images. Where it has several, those within 0.1 eV of that one were tested too, and some lower ones, as where its prefactor is large. Its rate adds the waiting time over any of them that lengthens the wait by a quarter or more in some method. An untested one may still be the slowest. A rate is along that one way, and counts no time in any minimum but the start. A hop's end may fall further. A single hop may be undone, so these aren't the activation energies of diffusion. Climbing-image nudged elastic bands (NEBs) ran towards the likeliest neighbouring minima. A saddle was sought at each hump, and any that converged was relaxed down both sides, until saddles, or NEBs with no hump, joined the two ends, or a few rounds had run. The lowest hops found are given, with each sort of end in turn. Rates are from harmonic transition-state theory with quantum modes and no thermal expansion, times Skodje and Truhlar's tunnelling factor for a parabolic barrier. A prefactor is one saddle's rate divided by exp(−barrier/kT), so it includes the zero-point energy, which the barrier leaves out. Every method's rate has r²SCAN's prefactor, in which any other mode within 15 cm⁻¹ of zero counts as 15. The modes are the whole cell's, at the lower cutoff. Structures and charges are r²SCAN's. A way that was still unjoined after a few rounds of NEBs was dropped, unless those put it under every joined hop, in which case more were run. In, Ga and Zn count as bonded to O, F or N within 2.65, 2.35 and 2.5 Å, and to Cl within 0.35 more. Two anions are bonded within 2.1 Å, or 2.3 with Cl. A metal's count of O leaves out an added O₂. Its bond to O is broken or made if it passes that length by 0.15 Å on both sides.", "film's_making": "The film is modelled by 8 cubic, periodic and stoichiometric cells of 168 atoms, with no surface and no hydrogen of their own. A learned potential cooled each from a melt, at 30 K/ps from 1,900 to 700 K, at no pressure. Most compositions were cooled more slowly, but those like this one then tend to crystallise. r²SCAN relaxed the cells to zero pressure, though a cube keeps a shear stress of about 1 GPa, and aged them: it put a vacancy (neutral, and +2) or a proton at each O, or a hydride beside each metal atom, relaxed, undid that and relaxed again, and kept any form that was over 0.04 eV lower with no O–O or metal–metal bond. A wider search can still find lower ones. A sputtered or ALD film isn't made so, and its structure may differ.", "known_errors": "At 14 sites of seven such defects in two compositions, r²SCAN's search was repeated with about twice the starts and paths. Two, of F and Cl in an O's place, found lower starts and hadn't ended. Of the others' 14 lowest barriers, eight stayed within 0.05 eV, and six fell, by 3 to 23%, so a lower hop is often missed. Converged again in cells four times as large, in r²SCAN at the lower cutoff, 13 barriers moved by 0.06 eV (root mean square; 4% of their mean), and one of them by about 20%. Another, which moves 26 atoms, didn't converge there. At the same structures, 94 r²SCAN barriers, none of them O₂'s, differed in VASP by 0.05 eV (root mean square; 4% of their mean), and the oxide ion's by 9%. Against the RPA at the same structures, 131 barriers of F, Cl, N₂ and the oxide ion differed by 8% in r²SCAN, 4% in HSE06, 5% in DD-PBE0 and 14% in HISS (root mean squares, over their mean of 1.3 eV). These defects' prefactors weren't tested, and nor was the harmonic approximation.", "lab_check": "We know of no measured barrier or rate that is surely this defect's, so these values are unchecked.", "cell": {"atoms": "In48 Zn24 O96", "side_Å": 13.0, "film's_density_g/cm³": 6.48}, "site": "cell 2, site 156 (In3Zn), an O that was chosen at random, apart from its cell's others", "charges": [{"charge": "+1", "start": {"it_is": "a fluoride ion", "its_anions": [{"atom": "F", "its_metals_(and_how_many_O_each_has)": "In at 2.24 Å (5 O), In at 2.33 Å (5 O), In at 2.41 Å (4 O)", "Bader_charge_e": -0.81}]}, "search": "18 relaxations at neighbouring places, 19 NEBs and 18 saddles, some of which may be the same", "hops": [{"hop": "F moves to another place", "its_move_Å": 2.96, "its_metals": {"kept": "In", "lost": "In2", "gained": "Zn2"}, "from_its_site_at_the_start_and_the_end_Å": [0.2, 2.8], "an_O_ends_within_1_Å_of_where_it_was": true, "saddles_on_the_way": 4, "film's_change": {"furthest_move": "F by 2.96 Å", "move_over_0.5_Å": "1 F, 7 O, 2 In and 2 Zn", "bonds_broken": "7 In–O and 1 Zn–O", "bonds_made": "7 In–O and 3 Zn–O"}, "saddle": {"its_unstable_mode_moves_most": "O", "its_anions": [{"atom": "F", "its_metals_(and_how_many_O_each_has)": "Zn at 2.01 Å (3 O), In at 2.16 Å (5 O), Zn at 2.26 Å (4 O), In at 2.59 Å (5 O)", "Bader_charge_e": -0.79}], "moving_O's_metals": "In at 2.08 Å (5 O), In at 2.19 Å (5 O), In at 2.30 Å (5 O), Zn at 2.47 Å (4 O)", "atoms_within_3.5_Å_of_the_moving_O_xyz": "O 0.00 0.00 0.00; In 0.62 1.82 -0.79; In 0.92 -1.92 -0.50; In -1.34 0.86 1.67; Zn -1.89 -1.53 -0.44; F -0.40 -1.42 -2.13; O -0.10 2.44 1.20; O -0.79 -2.64 0.82; O -2.83 -0.20 0.62; O 2.45 -1.58 0.96; O 2.66 1.24 -1.09; In 2.97 0.56 0.93; Zn -0.45 0.31 -3.15; O -0.93 -0.56 3.04; O -0.35 2.25 -2.61", "imaginary_wavenumber_cm⁻¹": 74}, "end": {"it_is": "a fluoride ion", "its_anions": [{"atom": "F", "its_metals_(and_how_many_O_each_has)": "Zn at 1.98 Å (3 O), Zn at 2.12 Å (4 O), In at 2.18 Å (5 O)", "Bader_charge_e": -0.8}]}, "end_over_the_start_eV": {"r²SCAN": 0.65, "HSE06": 0.88, "DD-PBE0": 0.88, "HISS": 1.2, "HSE06, relaxed": 0.88}, "barrier_eV": {"r²SCAN": 0.98, "HSE06": 1.27, "DD-PBE0": 1.26, "HISS": 1.68, "HSE06, relaxed": 1.28}, "barrier's_range_across_methods": {"eV": 0.7, "percent_of_their_mean": 54}, "zero-point_change_eV": -0.14, "rates": {"100 °C": {"prefactor_THz": 9100.0, "log10_of_the_rate_per_second": {"r²SCAN": 2.7, "HSE06": -1.2, "DD-PBE0": -1.1, "HISS": -6.8, "HSE06, relaxed": -1.3}, "range_in_decades": 9.5}, "250 °C": {"prefactor_THz": 5400.0, "log10_of_the_rate_per_second": {"r²SCAN": 6.3, "HSE06": 3.5, "DD-PBE0": 3.6, "HISS": -0.5, "HSE06, relaxed": 3.4}, "range_in_decades": 6.8}, "400 °C": {"prefactor_THz": 4400.0, "log10_of_the_rate_per_second": {"r²SCAN": 8.3, "HSE06": 6.1, "DD-PBE0": 6.2, "HISS": 3.0, "HSE06, relaxed": 6.1}, "range_in_decades": 5.3}}, "notes": ["Its prefactor is unusually large, as the modes are much softer at the saddle. The harmonic rate may be too high, or another of its saddles may limit it."]}], "barriers_of_the_other_hops_that_were_found,_in_r²SCAN_at_the_lower_cutoff_eV": [2.18, 2.48, 2.88], "notes": ["r²SCAN's search also met a minimum 0.53 eV under the start, with the defect 2.4 Å away and 10 of the atoms moved by over 0.5 Å."]}], "note_on_the_runs": "A run of rough relaxations has up to four, with the time of all and the steps of the longest.", "run_times": ["rough r²SCAN relaxations of a search, in our DFT code, 5 runs (168 atoms): 253 to 1,690 s each on 4 vCPUs (AMD EPYC).", "rough r²SCAN bands, with their saddles and descents, in our DFT code, 19 runs (168 atoms): 168 to 3,474 s each on 4 vCPUs (AMD EPYC, Intel Xeon).", "r²SCAN saddle search and single point, in our DFT code (168 atoms): 306 s on 8 vCPUs (AMD EPYC).", "single points in HSE06, DD-PBE0, HISS, with the search for lower states, in our DFT code, 2 runs (168 atoms): 42 to 55 s each on one H100.", "HSE06 saddle search and single point, in our DFT code (168 atoms): 34 s on one H100.", "r²SCAN relaxation and single point, in our DFT code (168 atoms): 181 s on 8 vCPUs (AMD EPYC).", "HSE06 relaxation and single point, in our DFT code (168 atoms): 23 s on one H100.", "the whole cell's rough r²SCAN force constants, by finite differences, in our DFT code, 3 runs (168 atoms): 197 to 208 s each on one H100.", "single points in r²SCAN, HSE06, DD-PBE0, HISS, with the search for lower states, in our DFT code, 2 runs (168 atoms): 40 to 55 s each on one H100."]}